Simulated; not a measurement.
{"formula": "K2EuI4", "space_group": "Pbam", "property": "magnetic ground state among collinear orders", "method": {"name": "r²SCAN+rVV10", "program": "dft", "known_error": "On compounds whose moments are Eu's in our tests, it told rightly whether a magnet has a net moment or is an antiferromagnet in 40 of 65, gave a net moment to 25 of the 51 antiferromagnets, and gave moments to all 6 that have no magnetic order. Its competing phases and elements may have used any of our builds. Put on one zero, their energies agreed within 0.13 meV per atom in nine of ten, but about one magnetic run in fifty ended in another state."}, "notes": ["The moments are spins alone, and a site's is that within a sphere whose radius is about 0.4 of its atom's shortest bond.", "The values with spin–orbit coupling rest on a further run, with no atom moved and the spins started along c. All the others leave it out.", "r²SCAN can make the volume of a compound of divalent Eu 5% too small.", "r²SCAN puts europium's filled 4f states too high, so the real gap may be much wider than r²SCAN's.", "With spin–orbit coupling a gap in r²SCAN+rVV10 is usually too narrow, so it needn't be nearer the real one than the gap without."], "caution": "Some of these results are doubtful; see the notes after them.", "values": {"magnetic_order": "ferromagnetic", "kind_of_order_is_decided_in_this_method": false, "net_moment_μB_per_formula_unit": 7.0, "magnetisation_T": 0.27, "site_moments_μB": {"Eu": 6.93}, "with_spin_orbit": {"sizes_of_spin_moments_μB": {"Eu": 6.91}, "net_spin_moment_μB_per_formula_unit": 6.98}, "without_it_on_the_same_k_points": {"sizes_of_spin_moments_μB": {"Eu": 6.93}, "net_spin_moment_μB_per_formula_unit": 7.0}, "list_of_orders": [{"order": "parallel spins", "energy_meV_per_magnetic_atom": 0}, {"order": "spins opposed in none of the Eu–Eu pairs at 4.85 Å and half at 8.40 Å", "energy_meV_per_magnetic_atom": 0.0}, {"order": "spins opposed in none of the Eu–Eu pairs at 4.85 Å and all at 8.40 Å", "energy_meV_per_magnetic_atom": 0.1}, {"order": "spins opposed in all of the Eu–Eu pairs at 4.85 Å and none at 8.40 Å", "energy_meV_per_magnetic_atom": 1.5}]}, "structure": {"cell": {"a": 8.736, "b": 14.356, "c": 4.85}, "sites": [["K", "4g", 0.0912, 0.3187, 0], ["Eu", "2b", 0, 0, 0.5], ["I", "4g", 0.24, 0.0484, 0], ["I", "4h", 0.1282, 0.7911, 0.5]], "relaxed_in": "r²SCAN+rVV10", "starting_structure": "a guess, made by putting other elements into another crystal's structure, and relaxing or resizing it with learned potentials"}, "ground_state": {"method": "r²SCAN+rVV10", "program": "dft", "energy_above_hull_meV_per_atom": 3}, "notes_on_the_results": {"notes": ["By their coarse meshes of k-points, the list's energies can be several meV off.", "The magnetic order is undecided, since the lowest states are too close to rank with confidence. One of them has opposed spins and no net moment, and the values are for another.", "This is the lowest state found from seven collinear starts. The list's distances and energies, per Eu, are from rougher runs with fewer k-points, on the structure relaxed from parallel spins. With the full k-points, and relaxed only where that promised a gain, the best other state of short period (spins opposed in none of the pairs at 4.85 Å and all at 8.40 Å) lies 0.1 meV per Eu higher. An order that turns over less often, as with two layers up and two down, or unevenly, as with one spin in four, lies closer to parallel spins, at 0.0 meV per Eu with the full k-points, but isn't counted as the best other state. The gap depends on the order: in r²SCAN+rVV10 and on the same k-points, another state, with opposed spins and no net moment, has a gap that is 0.07 eV wider. In the rougher runs, an opposed order at +1.5 meV per Eu has a gap in r²SCAN+rVV10 that is 0.20 eV wider than parallel spins'. The list leaves out further states, from +1.5 up."]}}